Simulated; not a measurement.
{"formula": "LaPt3In2", "space_group": "Pnma", "property": "Bader charges", "method": {"name": "r²SCAN, with Bader's analysis of the density", "program": "our DFT code", "known_error": "In our tests on over 100 crystals, our DFT code's and VASP's mean charges of an element differed by 0.01 e in the median, and by about 0.3 e at most, in perchlorates, where our DFT code's match a calculation with all the electrons."}, "notes": ["Sites are numbered by element in the order of the structure's list, and are given only where an element's atoms differ by 0.05 e or more.", "A Bader charge is not an oxidation state: in a salt it's usually smaller, and in an alloy it also counts how the atoms share the space.", "Our own script averages the atoms' charges, and gives any maximum of the density on a bond between two like atoms of a non-metal or metalloid to those atoms.", "Electrons between the atoms, as in an electride, count as an atom's unless the density has a maximum there.", "The values leave out spin–orbit coupling."], "structure": {"cell": {"a": 10.333, "b": 4.619, "c": 10.177}, "sites": [["La", "4c", 0.2305, 0.25, 0.0572], ["Pt", "4c", 0.1204, 0.25, 0.3639], ["Pt", "4c", 0.2419, 0.25, 0.7615], ["Pt", "4c", 0.4713, 0.25, 0.6011], ["In", "4c", 0.0162, 0.25, 0.6195], ["In", "4c", 0.3968, 0.25, 0.3406]], "relaxed_in": "r²SCAN", "starting_structure": "a guess, made by putting other elements into another crystal's structure, and relaxing or resizing it with learned potentials"}, "values": {"mean_charges_e": {"La": 1.63, "Pt": -1.0, "In": 0.68}, "charges_of_unlike_sites_e": {"Pt1": -1.07, "Pt2": -0.97, "Pt3": -0.96, "In1": 0.66, "In2": 0.71}, "mean_basin_volumes_Å3": {"La": 20.0, "Pt": 22.5, "In": 16.9}}, "ground_state": {"method": "r²SCAN", "program": "our DFT code", "energy_above_hull_meV_per_atom": 0, "magnetic_order": "none"}, "run_times": {"this_property": ["Our DFT code, r²SCAN single point with Bader charges (24 atoms, 192 k-points): 70 s on 16 vCPUs (Intel Xeon)."]}}